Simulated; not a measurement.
{"material": "P-3m1 CaZn₂P₂(0001) on Amm2 BaTiO₃(100)", "family": "junctions of semiconductors and insulators", "design": {"substrate": "BaTiO3 Amm2", "film": "CaZn2P2", "fit": 1}, "method": "One abrupt interface between two stoichiometric slabs in vacuum, at 0 K, with the film strained to the substrate. Indices are on the axes of each space group's standard setting. Each crystal was relaxed beforehand in r²SCAN+rVV10 in VASP. The learned potential PET-MAD ranked its faces and endings, and with D3 chose the arrangement, and but for magnetic metals and some other magnets set the film's thinning and inner displacements and each slab's far face, which DFT holds as they are. r²SCAN+rVV10 in our DFT code (PAW, 480 eV, dipole correction) relaxed up to 6 Å on each side of the interface, and the same atoms of each slab alone, for up to three pairs of endings. The values are those of the pair with the highest work of separation less the cost of its two cuts, which is the potential's less what the bare slabs gain in DFT. Band edges are those of the unstrained bulk crystals in HSE06, plus any spin–orbit shift from r²SCAN in VASP, lined up by the atoms' potentials in each slab's middle, and followed to the interface along any field there.", "check_against_measurements": {"summary": "The valence offsets were compared with published measurements on 103 pairs, whatever face was measured, and the conduction offsets on 40, many of them derived from measured gaps. They were 0.91 and 0.93 eV off (root mean square). Half of the valence offsets were within 0.38 eV, but 19 missed by over 1 eV, and the worst by 3.9 eV. Sorted afterwards, those with a face that is said to be made neutral by a partly filled plane, or with a warning of a field, did no better than predicting no change, and those with a gap of over 6 eV were about 1.2 eV off. The work and the dipole are unchecked. About a fifth of the library was added after this comparison: most of its magnets, ordered alloys and semimetals, every crystal of over 24 atoms, and those with Pr, Nd or a noble gas.", "properties": {"valence offset": {"bar": "missed, with a mean error in a change of 0.92 eV, against a bar of 0.35 and 1.76 for predicting no change", "least_change_taken_as_resolved": "0.95 eV"}, "conduction offset": {"bar": "missed, with a mean error in a change of 0.70 eV, against a bar of 0.35 and 1.42 for predicting no change", "least_change_taken_as_resolved": "0.95 eV"}}}, "warnings": ["Nothing tests how far the two crystals would react in time, or whether this interface could be grown. Other faces, endings or oxygen contents can give very different values."], "caution": "Some of these results are doubtful; see the notes after them.", "substrate": {"formula": "BaTiO3", "space_group": "Amm2", "lattice_lengths_A": [3.972, 5.668, 5.683], "face": "(100)", "cells_in_the_ending": 1, "outer_planes_before_relaxing": "TiO₂, BaO at 2.0 Å", "on_the_relaxed_bare_face": "each element's outermost atom lies at a depth of 0.0 Å for O, 0.1 Å for Ti and 1.9 Å for Ba", "hse06_gap_eV": 3.52, "r2scan_rvv10_gap_without_spin_orbit_coupling_eV": 2.44, "spin_orbit_coupling_included": true, "bare_ionisation_energy_eV": 7.51, "bare_electron_affinity_eV": 3.99}, "film": {"formula": "CaZn2P2", "space_group": "P-3m1", "lattice_lengths_A": [4.004, 4.004, 6.79], "face": "(0001)", "cells_in_the_ending": 1, "outer_planes_before_relaxing": "Zn, P at 0.7 Å, Ca at 2.5 Å", "on_the_relaxed_bare_face": "each element's outermost atom lies at a depth of 0.0 Å for Zn, 0.4 Å for P and 2.3 Å for Ca", "note": "The lattice lengths are the unstrained crystal's, and the bare levels the strained film's.", "hse06_gap_eV": 1.5, "r2scan_rvv10_gap_without_spin_orbit_coupling_eV": 1.08, "spin_orbit_coupling_included": true, "bare_ionisation_energy_eV": 4.75, "bare_electron_affinity_eV": 3.26}, "fit": "6 cells of CaZn₂P₂(0001) on 5 of BaTiO₃(100), with [11-20] along [011], in 80.5 Å² and 245 atoms; the film is strained by +0.2% and −3.5% in the plane and +1.1% along its normal", "values": {"valence_offset_eV": 3.05, "conduction_offset_eV": 1.03, "work_of_separation_J_per_m2": 0.83, "shortest_distance_across_A": 2.03, "interface_dipole_eV": 0.3, "alignment": "staggered (type II), with the lower conduction edge in BaTiO₃ and the higher valence edge in CaZn₂P₂"}, "standard_errors": {"valence_offset_eV": 0.2, "conduction_offset_eV": 0.2, "interface_dipole_eV": 0.2}, "definitions": {"valence_offset_eV": "The film's valence edge less the substrate's.", "conduction_offset_eV": "The film's conduction edge less the substrate's.", "work_of_separation_J_per_m2": "The energy to part the interface into two relaxed slabs, with the film still strained.", "shortest_distance_across_A": "The shortest distance between an atom of the substrate and one of the film.", "interface_dipole_eV": "How far joining raises the film's levels against the substrate's, from where a common vacuum level puts them.", "standard_errors": "Rough allowances for tied endings, a field in a slab, charge in r²SCAN's bands or a semimetal's gap on the k-mesh. They aren't statistical, and leave out the method's own error."}, "search": ["the learned potential PET-MAD, with D3's dispersion, relaxed 32 placings of 2 pairs of endings, and has a work of separation of 0.97 J/m² for this one", "BaTiO₃ ends, before relaxing and in one cell of its face, in TiO₂, BaO at 2.0 Å", "CaZn₂P₂ ends, before relaxing and in one cell of its face, in Zn, P at 0.7 Å, Ca at 2.5 Å"], "other_endings": ["in the same DFT with BaTiO₃ ending in BaO, TiO₂ at 2.0 Å, which ranks 0.18 J/m² behind: valence offset +1.54 eV, conduction offset −0.48 eV, dipole +2.38 eV and work of separation 0.65 J/m², with a bare ionisation energy of 3.91 eV for BaTiO₃ and Zn–O nearest across (its joined cell's furthest atom, of Zn, moved 0.54 Å)"], "bonding": "shortest distance across 2.03 Å (Zn–O, the film's atom first); contacts within 1.17 times their covalent radii and 0.7 Å of both atoms' shortest: Zn–O 5.0 per nm² at 2.03–2.19 Å, P–Ti 3.7 per nm² at 2.79–3.05 Å, Zn–Ti 1.2 per nm² at 2.95 Å", "structure": {"cell_A": [[4.013, 0.0, 0.0], [0.053, 20.067, 0.0], [0.0, 0.0, 60.48]], "symbols": "Ba O Ti O O Ba O Ti O O Ba O Ti O O Ba O Ti O O Ba O Ti O O Ba O Ti O O Ba O Ti O O Ba O Ti O O Ba O Ti O O Ba O Ti O O Ba O Ti O O Ba O Ti O O Ba O Ti O O Ba O Ti O O Ba O Ti O O Ba O Ti O O Ba O Ti O O Ba O Ti O O Ba O Ti O O Ba O Ti O O Ba O Ti O O Ba O Ti O O Ba O Ti O O Ba O Ti O O Ba O Ti O O Zn P Ca P Zn Zn P Ca P Zn Zn P Ca P Zn Zn P Ca P Zn Zn P Ca P Zn Zn P Ca P Zn Zn P Ca P Zn Zn P Ca P Zn Zn P Ca P Zn Zn P Ca P Zn Zn P Ca P Zn Zn P Ca P Zn Zn P Ca P Zn Zn P Ca P Zn Zn P Ca P Zn Zn P Ca P Zn Zn P Ca P Zn Zn P Ca P Zn Zn P Ca P Zn Zn P Ca P Zn Zn P Ca P Zn Zn P Ca P Zn Zn P Ca P Zn Zn P Ca P Zn", "substrate_atoms": 125, "positions_from_the_learned_potential_A": [[0.06, 20.06, 7.58], [2.07, 2.06, 7.53], [1.98, 1.97, 9.42], [2.05, 0.07, 9.44], [0.07, 2.05, 9.44], [0.01, 0.0, 11.47], [2.07, 2.06, 11.46], [1.97, 1.97, 13.43], [2.06, 0.08, 13.43], [0.09, 2.06, 13.43], [0.01, 0.01, 15.42], [2.07, 2.06, 15.42], [1.97, 1.97, 17.41], [2.06, 0.08, 17.41], [0.09, 2.06, 17.41], [0.01, 0.01, 19.39], [2.07, 2.06, 19.39], [1.96, 2.02, 21.33], [2.08, 0.13, 21.41], [0.13, 2.08, 21.45], [0.08, 20.04, 23.33], [2.08, 2.06, 23.61], [2.08, 1.65, 25.4], [2.14, 19.97, 25.25], [0.09, 1.9, 25.62], [0.02, 4.01, 7.58], [2.08, 6.08, 7.53], [1.99, 5.99, 9.42], [2.06, 4.08, 9.44], [0.08, 6.06, 9.44], [0.02, 4.02, 11.47], [2.08, 6.08, 11.46], [1.98, 5.98, 13.43], [2.07, 4.09, 13.43], [0.1, 6.07, 13.43], [0.02, 4.02, 15.42], [2.08, 6.08, 15.42], [1.98, 5.98, 17.41], [2.07, 4.09, 17.41], [0.1, 6.07, 17.41], [0.02, 4.02, 19.39], [2.08, 6.08, 19.39], [1.96, 5.93, 21.43], [2.1, 4.05, 21.44], [0.13, 6.03, 21.4], [0.03, 4.06, 23.71], [2.09, 6.09, 23.37], [1.93, 6.28, 25.38], [2.13, 4.44, 25.64], [0.15, 6.34, 25.33], [0.03, 8.02, 7.58], [2.09, 10.09, 7.53], [2.01, 10.0, 9.42], [2.07, 8.1, 9.44], [0.09, 10.07, 9.44], [0.03, 8.03, 11.47], [2.09, 10.09, 11.46], [1.99, 9.99, 13.43], [2.08, 8.11, 13.43], [0.11, 10.08, 13.43], [0.03, 8.03, 15.42], [2.09, 10.09, 15.42], [1.99, 9.99, 17.41], [2.08, 8.11, 17.41], [0.11, 10.08, 17.41], [0.03, 8.03, 19.39], [2.09, 10.09, 19.39], [1.98, 9.99, 21.31], [2.07, 8.14, 21.37], [0.12, 10.12, 21.34], [4.03, 8.08, 23.33], [2.1, 10.22, 23.28], [1.94, 10.07, 25.12], [2.12, 8.27, 25.2], [0.15, 10.14, 25.14], [0.04, 12.04, 7.58], [2.1, 14.1, 7.53], [2.02, 14.01, 9.42], [2.08, 12.11, 9.44], [0.1, 14.09, 9.44], [0.04, 12.04, 11.47], [2.1, 14.1, 11.46], [2.0, 14.01, 13.43], [2.09, 12.12, 13.43], [0.12, 14.1, 13.43], [0.04, 12.05, 15.42], [2.1, 14.1, 15.42], [2.0, 14.01, 17.41], [2.09, 12.12, 17.41], [0.12, 14.1, 17.41], [0.04, 12.05, 19.39], [2.1, 14.1, 19.39], [2.0, 14.0, 21.31], [2.1, 12.18, 21.35], [0.13, 14.11, 21.38], [0.03, 12.11, 23.39], [2.09, 14.06, 23.48], [2.01, 14.05, 25.39], [2.14, 12.12, 25.49], [0.16, 14.22, 25.53], [0.05, 16.05, 7.58], [2.11, 18.12, 7.53], [2.03, 18.03, 9.42], [2.09, 16.12, 9.44], [0.11, 18.1, 9.44], [0.05, 16.06, 11.47], [2.11, 18.12, 11.46], [2.01, 18.02, 13.43], [2.1, 16.14, 13.43], [0.13, 18.11, 13.43], [0.05, 16.06, 15.42], [2.11, 18.12, 15.42], [2.01, 18.02, 17.41], [2.1, 16.14, 17.41], [0.13, 18.11, 17.41], [0.05, 16.06, 19.39], [2.11, 18.12, 19.39], [2.01, 17.99, 21.32], [2.1, 16.12, 21.36], [0.15, 18.1, 21.35], [4.05, 15.99, 23.37], [2.13, 18.05, 23.28], [1.95, 17.91, 25.13], [2.14, 16.09, 25.31], [0.17, 18.05, 25.15], [2.18, 7.33, 52.95], [0.18, 8.42, 52.57], [0.17, 6.2, 50.64], [2.18, 7.29, 48.86], [0.17, 8.38, 48.14], [2.18, 7.31, 46.34], [0.18, 8.4, 45.61], [0.17, 6.17, 43.81], [2.18, 7.29, 42.0], [0.17, 8.38, 41.27], [2.18, 7.31, 39.47], [0.18, 8.4, 38.75], [0.17, 6.17, 36.94], [2.18, 7.29, 35.14], [0.17, 8.38, 34.41], [2.18, 7.31, 32.61], [0.18, 8.4, 31.88], [0.16, 6.14, 30.05], [2.16, 7.1, 28.08], [0.14, 8.29, 27.66], [0.19, 10.68, 52.95], [2.19, 11.76, 52.57], [2.19, 9.54, 50.64], [0.18, 10.64, 48.86], [2.19, 11.72, 48.14], [0.19, 10.66, 46.34], [2.19, 11.75, 45.61], [2.19, 9.52, 43.81], [0.18, 10.63, 42.0], [2.19, 11.72, 41.27], [0.19, 10.66, 39.47], [2.19, 11.75, 38.75], [2.19, 9.52, 36.94], [0.18, 10.63, 35.14], [2.19, 11.72, 34.41], [0.19, 10.66, 32.61], [2.19, 11.74, 31.88], [2.19, 9.48, 29.97], [0.2, 10.59, 28.21], [2.22, 11.77, 27.54], [2.2, 14.02, 52.95], [0.2, 15.11, 52.57], [0.19, 12.88, 50.64], [2.2, 13.98, 48.86], [0.19, 15.07, 48.14], [2.2, 14.0, 46.34], [0.2, 15.09, 45.61], [0.19, 12.86, 43.81], [2.2, 13.98, 42.0], [0.19, 15.07, 41.27], [2.2, 14.0, 39.47], [0.2, 15.09, 38.75], [0.19, 12.86, 36.94], [2.2, 13.98, 35.14], [0.19, 15.07, 34.41], [2.2, 14.0, 32.61], [0.2, 15.08, 31.9], [0.18, 12.83, 30.0], [2.17, 14.02, 28.21], [0.15, 15.08, 27.5], [0.2, 17.36, 52.95], [2.21, 18.45, 52.57], [2.21, 16.23, 50.64], [0.2, 17.33, 48.86], [2.21, 18.41, 48.14], [0.2, 17.34, 46.34], [2.21, 18.44, 45.61], [2.21, 16.21, 43.81], [0.2, 17.32, 42.0], [2.21, 18.41, 41.27], [0.2, 17.34, 39.47], [2.21, 18.44, 38.75], [2.21, 16.21, 36.94], [0.2, 17.32, 35.14], [2.21, 18.41, 34.41], [0.2, 17.34, 32.61], [2.21, 18.43, 31.9], [2.21, 16.15, 30.11], [0.23, 17.29, 28.3], [2.24, 18.45, 28.03], [2.17, 0.64, 52.95], [0.16, 1.73, 52.57], [0.21, 19.57, 50.64], [2.16, 0.6, 48.86], [0.16, 1.69, 48.14], [2.17, 0.62, 46.34], [0.16, 1.71, 45.61], [0.21, 19.55, 43.81], [2.16, 0.6, 42.0], [0.16, 1.69, 41.27], [2.17, 0.62, 39.47], [0.16, 1.71, 38.75], [0.21, 19.55, 36.94], [2.16, 0.6, 35.14], [0.16, 1.69, 34.41], [2.17, 0.62, 32.61], [0.16, 1.7, 31.95], [0.2, 19.59, 30.11], [2.14, 0.66, 28.3], [0.12, 1.73, 27.68], [0.17, 3.99, 52.95], [2.18, 5.07, 52.57], [2.17, 2.85, 50.64], [0.17, 3.95, 48.86], [2.17, 5.04, 48.14], [0.17, 3.97, 46.34], [2.18, 5.06, 45.61], [2.17, 2.83, 43.81], [0.17, 3.94, 42.0], [2.17, 5.04, 41.27], [0.17, 3.97, 39.47], [2.18, 5.06, 38.75], [2.17, 2.83, 36.94], [0.17, 3.94, 35.14], [2.17, 5.04, 34.41], [0.17, 3.97, 32.61], [2.17, 5.06, 31.93], [2.17, 2.81, 30.18], [0.17, 3.86, 28.54], [2.19, 4.68, 27.63]], "relaxed_positions_A": [[0.06, 20.06, 7.58], [2.07, 2.06, 7.53], [1.98, 1.97, 9.42], [2.05, 0.07, 9.44], [0.07, 2.05, 9.44], [0.01, 0.0, 11.47], [2.07, 2.06, 11.46], [1.97, 1.97, 13.43], [2.06, 0.08, 13.43], [0.09, 2.06, 13.43], [0.01, 0.01, 15.42], [2.07, 2.06, 15.42], [1.97, 1.97, 17.41], [2.06, 0.08, 17.41], [0.09, 2.06, 17.41], [0.01, 0.01, 19.39], [2.07, 2.06, 19.39], [1.95, 2.02, 21.36], [2.07, 0.12, 21.41], [0.12, 2.08, 21.45], [0.07, 20.04, 23.33], [2.08, 2.06, 23.59], [2.05, 1.64, 25.4], [2.13, 19.97, 25.23], [0.1, 1.89, 25.6], [0.02, 4.01, 7.58], [2.08, 6.08, 7.53], [1.99, 5.99, 9.42], [2.06, 4.08, 9.44], [0.08, 6.06, 9.44], [0.02, 4.02, 11.47], [2.08, 6.08, 11.46], [1.98, 5.98, 13.43], [2.07, 4.09, 13.43], [0.1, 6.07, 13.43], [0.02, 4.02, 15.42], [2.08, 6.08, 15.42], [1.98, 5.98, 17.41], [2.07, 4.09, 17.41], [0.1, 6.07, 17.41], [0.02, 4.02, 19.39], [2.08, 6.08, 19.39], [1.96, 5.93, 21.45], [2.09, 4.05, 21.44], [0.12, 6.03, 21.39], [0.03, 4.07, 23.73], [2.09, 6.1, 23.36], [1.93, 6.27, 25.4], [2.12, 4.43, 25.63], [0.14, 6.33, 25.34], [0.03, 8.02, 7.58], [2.09, 10.09, 7.53], [2.01, 10.0, 9.42], [2.07, 8.1, 9.44], [0.09, 10.07, 9.44], [0.03, 8.03, 11.47], [2.09, 10.09, 11.46], [1.99, 9.99, 13.43], [2.08, 8.11, 13.43], [0.11, 10.08, 13.43], [0.03, 8.03, 15.42], [2.09, 10.09, 15.42], [1.99, 9.99, 17.41], [2.08, 8.11, 17.41], [0.11, 10.08, 17.41], [0.03, 8.03, 19.39], [2.09, 10.09, 19.39], [1.98, 9.99, 21.33], [2.07, 8.13, 21.37], [0.11, 10.12, 21.34], [4.03, 8.07, 23.33], [2.1, 10.22, 23.27], [1.92, 10.07, 25.14], [2.11, 8.27, 25.19], [0.14, 10.14, 25.12], [0.04, 12.04, 7.58], [2.1, 14.1, 7.53], [2.02, 14.01, 9.42], [2.08, 12.11, 9.44], [0.1, 14.09, 9.44], [0.04, 12.04, 11.47], [2.1, 14.1, 11.46], [2.0, 14.01, 13.43], [2.09, 12.12, 13.43], [0.12, 14.1, 13.43], [0.04, 12.05, 15.42], [2.1, 14.1, 15.42], [2.0, 14.01, 17.41], [2.09, 12.12, 17.41], [0.12, 14.1, 17.41], [0.04, 12.05, 19.39], [2.1, 14.1, 19.39], [1.99, 14.0, 21.34], [2.09, 12.16, 21.34], [0.12, 14.1, 21.37], [0.03, 12.11, 23.39], [2.09, 14.06, 23.44], [1.99, 14.04, 25.39], [2.13, 12.13, 25.47], [0.16, 14.19, 25.51], [0.05, 16.05, 7.58], [2.11, 18.12, 7.53], [2.03, 18.03, 9.42], [2.09, 16.12, 9.44], [0.11, 18.1, 9.44], [0.05, 16.06, 11.47], [2.11, 18.12, 11.46], [2.01, 18.02, 13.43], [2.1, 16.14, 13.43], [0.13, 18.11, 13.43], [0.05, 16.06, 15.42], [2.11, 18.12, 15.42], [2.01, 18.02, 17.41], [2.1, 16.14, 17.41], [0.13, 18.11, 17.41], [0.05, 16.06, 19.39], [2.11, 18.12, 19.39], [2.0, 17.98, 21.33], [2.1, 16.12, 21.35], [0.14, 18.1, 21.34], [4.05, 15.99, 23.37], [2.13, 18.04, 23.29], [1.94, 17.9, 25.15], [2.13, 16.08, 25.31], [0.17, 18.04, 25.14], [2.19, 7.33, 52.97], [0.19, 8.41, 52.59], [0.18, 6.19, 50.66], [2.19, 7.29, 48.88], [0.18, 8.37, 48.16], [2.19, 7.3, 46.36], [0.19, 8.4, 45.63], [0.18, 6.17, 43.83], [2.19, 7.28, 42.02], [0.18, 8.37, 41.29], [2.19, 7.3, 39.49], [0.19, 8.4, 38.77], [0.18, 6.17, 36.96], [2.19, 7.28, 35.16], [0.18, 8.37, 34.43], [2.19, 7.3, 32.63], [0.19, 8.39, 31.88], [0.17, 6.12, 30.09], [2.16, 7.09, 28.07], [0.16, 8.28, 27.67], [0.19, 10.67, 52.97], [2.2, 11.76, 52.59], [2.2, 9.53, 50.66], [0.19, 10.63, 48.88], [2.2, 11.72, 48.16], [0.19, 10.65, 46.36], [2.2, 11.74, 45.63], [2.19, 9.51, 43.83], [0.19, 10.63, 42.02], [2.2, 11.72, 41.29], [0.19, 10.65, 39.49], [2.2, 11.74, 38.77], [2.19, 9.51, 36.96], [0.19, 10.63, 35.16], [2.2, 11.72, 34.43], [0.19, 10.65, 32.63], [2.2, 11.73, 31.88], [2.2, 9.48, 30.02], [0.22, 10.58, 28.18], [2.24, 11.75, 27.54], [2.21, 14.01, 52.97], [0.2, 15.1, 52.59], [0.2, 12.88, 50.66], [2.21, 13.98, 48.88], [0.2, 15.06, 48.16], [2.21, 13.99, 46.36], [0.2, 15.08, 45.63], [0.2, 12.86, 43.83], [2.21, 13.97, 42.02], [0.2, 15.06, 41.29], [2.21, 13.99, 39.49], [0.2, 15.08, 38.77], [0.2, 12.86, 36.96], [2.21, 13.97, 35.16], [0.2, 15.06, 34.43], [2.21, 13.99, 32.63], [0.21, 15.07, 31.9], [0.19, 12.81, 30.03], [2.18, 14.01, 28.18], [0.16, 15.09, 27.5], [0.21, 17.36, 52.97], [2.22, 18.44, 52.59], [2.21, 16.22, 50.66], [0.21, 17.32, 48.88], [2.21, 18.41, 48.16], [0.21, 17.34, 46.36], [2.22, 18.43, 45.63], [2.21, 16.2, 43.83], [0.21, 17.31, 42.02], [2.21, 18.41, 41.29], [0.21, 17.34, 39.49], [2.22, 18.43, 38.77], [2.21, 16.2, 36.96], [0.21, 17.31, 35.16], [2.21, 18.41, 34.43], [0.21, 17.34, 32.63], [2.22, 18.42, 31.9], [2.22, 16.15, 30.13], [0.25, 17.31, 28.24], [2.26, 18.46, 28.04], [2.17, 0.64, 52.97], [0.17, 1.72, 52.59], [0.22, 19.57, 50.66], [2.17, 0.6, 48.88], [0.16, 1.68, 48.16], [2.17, 0.62, 46.36], [0.17, 1.71, 45.63], [0.21, 19.55, 43.83], [2.17, 0.59, 42.02], [0.16, 1.68, 41.29], [2.17, 0.62, 39.49], [0.17, 1.71, 38.77], [0.21, 19.55, 36.96], [2.17, 0.59, 35.16], [0.16, 1.68, 34.43], [2.17, 0.62, 32.63], [0.17, 1.7, 31.96], [0.22, 19.6, 30.15], [2.14, 0.65, 28.28], [0.12, 1.72, 27.69], [0.18, 3.98, 52.97], [2.18, 5.07, 52.59], [2.18, 2.84, 50.66], [0.17, 3.94, 48.88], [2.18, 5.03, 48.16], [0.18, 3.96, 46.36], [2.18, 5.05, 45.63], [2.18, 2.82, 43.83], [0.17, 3.94, 42.02], [2.18, 5.03, 41.29], [0.18, 3.96, 39.49], [2.18, 5.05, 38.77], [2.18, 2.82, 36.96], [0.17, 3.94, 35.16], [2.18, 5.03, 34.43], [0.18, 3.96, 32.63], [2.18, 5.06, 31.94], [2.18, 2.82, 30.19], [0.18, 3.87, 28.51], [2.2, 4.68, 27.64]], "largest_force_eV_per_A": 0.026}, "notes_on_the_results": {"warnings": ["The slab of BaTiO₃ carries a field, by which its levels are put 0.18 eV lower at the interface than in its middle. The values are less sure for that.", "In r²SCAN's narrower gaps the two crystals' bands overlap, so charge that passes between them may make the offsets too small.", "The crystals have begun to react or mix, and the values include that. These atoms have lost at least half of their shortest bonds to their own crystal, and are bonded to the other: 1 O of BaTiO₃ (from Ti to Zn)."]}, "run_times": ["structure search with the learned potential PET-MAD and D3 (245 atoms): 802 s on 16 vCPUs (AMD EPYC).", "r²SCAN+rVV10 potentials and edges of a bulk crystal in our DFT code, 2 runs (5 atoms): 6 to 17 s each on 16 vCPUs (AMD EPYC, Intel Xeon).", "HSE06 band edges of a bulk crystal in our DFT code, 2 runs (5 atoms): 8 to 19 s each on 16 vCPUs (AMD EPYC, Intel Xeon).", "r²SCAN+rVV10 relaxation of a slab in our DFT code, 5 runs (120 to 245 atoms): 145 to 1,857 s each on 16 vCPUs (AMD EPYC, Intel Xeon).", "r²SCAN+rVV10 single point of a slab in our DFT code, 2 runs (245 atoms): 330 to 348 s each on 60 vCPUs (Intel Xeon).", "r²SCAN+rVV10 single point of a slab in our DFT code, 3 runs (120 to 125 atoms): 108 to 141 s each on 16 vCPUs (AMD EPYC)."]}